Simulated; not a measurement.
{"property": "nucleation of a metal on a surface: a small cluster, flat against heaped", "metal": "Mg", "atoms": 6, "substrate": "bare ZrN(100)", "series": ["Mg clusters on bare ZrN(100), by the number of atoms", "Clusters of 6 atoms on bare ZrN(100), by the metal", "Clusters of 6 Mg atoms, by the substrate"], "slab": "The slab was cut from the bulk crystal, with 4 atomic layers. The lowest 2 are held at the bulk's places. Its cell has 104 atoms. ", "method": "Plane-wave PAW DFT, with a dipole correction, a 3×3 k-mesh and 0.15 eV of Gaussian smearing, from which the energies are extrapolated to none. r²SCAN+rVV10 (cutoff 510 eV) chose the structures. RPBE (510 eV) and PBEsol (510 eV) relaxed those again wherever they give a value, with no wider search. All are on r²SCAN+rVV10's lattice. In the DFT code each final energy had a search for lower electronic states with collinear spins, which doesn't try every magnetic order. There is no spin–orbit, zero-point or thermal term, and no vibrations were calculated. The free atom is in each method's lowest state, which needn't be the real atom's.", "search": "The learned potentials PET-MAD-S v1.6.0 and PET-OMat-S v1.0.0 (with D3) and a third one relaxed 510 random, grown and altered starts, and any that split or came within 4.3 Å of its periodic image was dropped. r²SCAN+rVV10 at 450 eV on a 2×2 k-mesh shifted off Γ began to relax 23 of their low structures, and went on with 3, of which 2 had the full settings. A potential also chose some of the relaxations' steps, but every structure here ends on DFT's own forces (at most 0.06 eV/Å, or 0.08 in the other relaxed methods).", "definitions": "A cluster is heaped if an atom sits on top of others, or stands over 1.2 Å above one and clearly further from the slab, so an upright one counts. Any other is called flat, and can be tilted, puckered or even three-dimensional. Either may be a saddle. One under which a bond of the slab has parted counts apart, as reacted. Reactions, alloying and defects weren't searched for. But for their difference, the energies are of the lower of flat and heaped, and a positive binding is a gain.", "known_errors": "This method missed our own marks against measurements. In r²SCAN+rVV10, dimers' binding on metals had a median error of 47% (0.09 eV; always guessing the measured median gives 34%), too strong in 6 of 14, with the right sign in 10 of 11 changes over 0.1 eV. Lone atoms' binding, nearly all on metals, had a median error of 26% (0.53 eV; always guessing the measured median gives 15%), too strong in 21 of 26, with the right sign in 48 of 62 changes over 0.1 eV. Whether the flat cluster of six is the lower gave the observed wetting in 50 of 59 pairs, and wrongly said 'wets' in 9 and 'does not wet' in 0, while guessing that metals alone are wetted gets 50. No nitride, silica or passivated face was among these. A search of twice the effort from another seed, on 25 random pairs of this sort, ended over 0.1 eV lower for 8 of 129 structures and as much higher for 1 (by at most 1.2 eV, or 11% of that one's binding against free atoms). It found 6 forms that the first hadn't, and missed 3. With a denser mesh (and a metal one layer thicker) or a wider sheet, the binding per atom of 12 clusters of four against free atoms moved by at most 0.09 eV (2%). Heaped less flat moved by at most 0.11 eV (10% of its mean size), but for one case whose new search missed the lowest heap, by 2.0 eV.", "doubts": ["Some of these results are doubtful; see the notes after them."], "energies_eV": {"heaped less flat, for the whole cluster (positive if flat is lower)": {"r²SCAN+rVV10": 1.39, "RPBE": 0.93, "PBEsol": 1.2}, "binding per atom, against lone adatoms": {"r²SCAN+rVV10": 0.55, "RPBE": 0.53, "PBEsol": 0.58}, "binding of the last atom, against a lone adatom": {"r²SCAN+rVV10": 1.0, "RPBE": 0.98, "PBEsol": 1.02}, "energy per atom over the bulk metal": {"r²SCAN+rVV10": -0.02, "RPBE": 0.2, "PBEsol": 0.06}, "binding per atom, against free atoms": {"r²SCAN+rVV10": 1.83, "RPBE": 1.14, "PBEsol": 1.65}, "binding against two clusters, of 4 and 2 atoms": {"r²SCAN+rVV10": 1.06, "RPBE": 1.12, "PBEsol": 1.19}, "binding against two clusters, of 3 and 3 atoms": {"r²SCAN+rVV10": 1.46, "RPBE": 1.48, "PBEsol": 1.59}}, "agreement_on_the_sign": {"heaped less flat, for the whole cluster (positive if flat is lower)": "all 3 methods agree", "binding per atom, against lone adatoms": "all 3 methods agree"}, "structures_in_r²SCAN+rVV10": {"surface_cell_ang": [[11.67, 0.0], [0.0, 11.67]], "flat": {"shape": "planar", "raised_atoms": 0, "distances_between_neighbours_ang": [3.15, 3.15, 3.15, 3.16, 3.19, 3.19, 3.23], "each_atom's_nearest_in_the_slab_ang": ["N 2.22", "N 2.23", "N 2.22", "N 2.22", "N 2.23", "N 2.22"], "heights_over_the_clean_slab's_highest_atom_but_H_ang": [2.13, 2.15, 2.16, 2.16, 2.15, 2.13], "largest_move_of_a_slab_atom_but_H_ang": 0.13, "atoms'_Hirshfeld_moments_muB": [0.0, 0.0, 0.0, 0.0, 0.0, 0.0], "moment_of_the_cell_muB": 0.0, "work_function_eV": 3.63, "binding_within_the_cluster_lifted_off_and_frozen_eV": 1.38, "binding_of_that_frozen_cluster_to_the_slab_eV": 9.63, "distance_to_its_periodic_image_ang": 4.7, "atoms_from_its_middle_ang": ["Mg -1.34 0.90 -0.02", "Mg -3.04 -1.76 0.00", "Mg -0.44 -3.54 0.01", "Mg 0.44 3.55 0.02", "Mg 3.04 1.76 0.00", "Mg 1.34 -0.90 -0.02"], "nearest_slab_atoms_ang": ["N -0.44 -3.59 -2.20", "N 0.44 3.59 -2.20", "N 1.36 -0.91 -2.24", "N -1.36 0.91 -2.24", "N 3.12 1.79 -2.22", "N -3.12 -1.79 -2.22", "Zr 0.89 1.35 -2.22", "Zr -0.89 -1.35 -2.22", "Zr 3.63 -0.46 -2.18", "Zr -3.63 0.46 -2.18", "Zr -2.71 -4.06 -2.17", "Zr 2.72 4.06 -2.17", "Zr 1.84 -3.17 -2.19", "Zr -1.84 3.17 -2.19", "Zr 0.00 -5.83 -2.18", "Zr -5.40 -2.25 -2.21", "Zr 5.40 2.25 -2.21"]}, "heaped": {"shape": "three-dimensional", "raised_atoms": 1, "distances_between_neighbours_ang": [3.11, 3.11, 3.12, 3.12, 3.13, 3.13, 3.16, 3.18, 3.22], "each_atom's_nearest_in_the_slab_ang": ["N 2.25", "N 2.25", "N 2.24", "N 2.26", "N 2.21", "Zr 4.52"], "heights_over_the_clean_slab's_highest_atom_but_H_ang": [2.18, 2.2, 2.18, 2.17, 2.17, 4.45], "largest_move_of_a_slab_atom_but_H_ang": 0.11, "atoms'_Hirshfeld_moments_muB": [0.1, 0.0, 0.2, 0.0, 0.1, 0.0], "moment_of_the_cell_muB": 0.4, "work_function_eV": 3.77, "binding_within_the_cluster_lifted_off_and_frozen_eV": 2.16, "binding_of_that_frozen_cluster_to_the_slab_eV": 7.45, "distance_to_its_periodic_image_ang": 4.6, "atoms_from_its_middle_ang": ["Mg 1.24 -2.30 -0.38", "Mg 3.04 0.23 -0.36", "Mg 0.42 1.91 -0.38", "Mg -1.40 -0.62 -0.39", "Mg -4.13 0.98 -0.39", "Mg 0.84 -0.19 1.89"], "nearest_slab_atoms_ang": ["N -4.10 1.13 -2.59", "N 0.38 2.05 -2.62", "N 1.27 -2.46 -2.62", "N 3.09 0.24 -2.61", "N -1.43 -0.67 -2.65", "Zr 0.83 -0.21 -2.63", "Zr -3.68 -1.16 -2.62", "Zr -6.35 0.69 -2.60", "Zr -1.87 1.61 -2.61", "Zr 2.64 2.51 -2.61", "Zr -0.99 -2.95 -2.60", "Zr 3.55 -2.03 -2.60", "Zr -4.57 3.40 -2.64", "Zr -0.08 4.30 -2.64", "Zr 1.74 -4.72 -2.64"]}}, "lone_adatom": {"binding_against_the_free_atom_eV": {"r²SCAN+rVV10": 1.28, "RPBE": 0.6, "PBEsol": 1.07}, "in_r²SCAN+rVV10": {"each_atom's_nearest_in_the_slab_ang": ["N 2.18"], "heights_over_the_clean_slab's_highest_atom_but_H_ang": [2.12], "largest_move_of_a_slab_atom_but_H_ang": 0.08, "bader_charge_e": 0.36, "atoms'_Hirshfeld_moments_muB": [0.0], "moment_of_the_cell_muB": 0.0, "work_function_eV": 3.01}}, "free_atom's_unpaired_electrons": {"r²SCAN+rVV10": 0.0, "RPBE": 0.0, "PBEsol": 0.0}, "bulk_metal_cohesive_energy_eV": {"r²SCAN+rVV10": 1.82, "RPBE": 1.33, "PBEsol": 1.72}, "clean_slab_in_r²SCAN+rVV10": {"work_function_eV": 2.29}, "other_runs": "Those of the lone adatom, the clean slab and the other references are in this pair's record of two atoms, and each smaller cluster's in its own.", "notes_on_the_results": {"doubts": ["With 5 and 6 Mg a learned potential gave a lower structure that came too near its periodic image, such as an endless chain, so a larger cell may hold a lower and longer shape.", "The program questioned the state or energy of the heaped cluster of 5 in r²SCAN+rVV10 (density_in_vacuum), the heaped cluster of 5 in RPBE (density_in_vacuum), the heaped cluster in r²SCAN+rVV10 (density_in_vacuum) and the heaped cluster in RPBE (density_in_vacuum)."]}, "run_times": ["relaxations with a learned potential, and not DFT, 5 runs (110 atoms): 1 to 20 s each on one shared H100.", "search for a cluster's structures on the learned potential PET-MAD-S v1.6.0 (110 atoms): 405 s on 8 vCPUs (AMD EPYC).", "search for a cluster's structures on the learned potential PET-OMat-S v1.0.0 (110 atoms): 416 s on 8 vCPUs (AMD EPYC).", "r²SCAN+rVV10 points of a first look at a cluster, in the DFT code, 5 runs (110 atoms): 11 to 18 s each on one H100.", "r²SCAN+rVV10 points of a first look at a cluster (first steps chosen on PET-MAD-S v1.6.0, corrected to them), in the DFT code, 8 runs (110 atoms): 18 to 28 s each on one H100.", "r²SCAN+rVV10 points of a first look at a cluster (first steps chosen on PET-OMat-S v1.0.0, corrected to them), in the DFT code, 10 runs (110 atoms): 17 to 29 s each on one H100.", "r²SCAN+rVV10 points that relax a cluster (first steps chosen on PET-OMat-S v1.0.0, corrected to them), in the DFT code (110 atoms): 19 s on one H100.", "r²SCAN+rVV10 points that relax a cluster (first steps chosen on PET-MAD-S v1.6.0, corrected to them), in the DFT code (110 atoms): 19 s on one H100.", "r²SCAN+rVV10 points that relax a cluster, with the search for lower states (first steps chosen on PET-OMat-S v1.0.0, corrected to them), in the DFT code (110 atoms): 76 s on one H100.", "r²SCAN+rVV10 points that relax a cluster, with the search for lower states (first steps chosen on PET-MAD-S v1.6.0, corrected to them), in the DFT code (110 atoms): 192 s on one H100.", "RPBE points that relax a cluster, with the search for lower states (first steps chosen on PET-OMat-S v1.0.0, corrected to them), in the DFT code (110 atoms): 35 s on one H100.", "PBEsol points that relax a cluster, with the search for lower states (first steps chosen on PET-OMat-S v1.0.0, corrected to them), in the DFT code (110 atoms): 60 s on one H100.", "r²SCAN+rVV10 single points of a cluster lifted off its slab, with the search for lower states, in the DFT code, 2 runs (6 atoms): 16 to 18 s each on one H100.", "RPBE points that relax a cluster, with the search for lower states (first steps chosen on PET-MAD-S v1.6.0, corrected to them), in the DFT code (110 atoms): 75 s on one H100.", "PBEsol points that relax a cluster, with the search for lower states (first steps chosen on PET-MAD-S v1.6.0, corrected to them), in the DFT code (110 atoms): 48 s on one H100."]}